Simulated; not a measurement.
{"material": "amorphous Si₈₅Al₈Ti₇ oxide", "family": "silicate, aluminate and oxynitride glasses", "design": {"Al": 8, "Mg": 0, "Sr": 0, "La": 0, "Y": 0, "Sc": 0, "Ta": 0, "Ti": 7, "nitrogen": 0}, "nominal_atomic_percent": {"Si": 28.72, "Al": 2.7, "Ti": 2.37, "O": 66.22}, "method": "One small cell of this glass, which a learned potential quenched from the melt. r²SCAN in the DFT code relaxed the atoms without spin, in a cell whose volume the potential had set, and HSE06 was run on the result. A gap lies between a cell's highest filled and lowest empty levels at Γ, so tail and defect states count. The formation energy is from the elements' crystals and O₂ and N₂ molecules, with no correction. The quench is many orders of magnitude faster than any real melt's, and the glass has no hydrogen or pores, so a deposited film may be denser or lighter. This composition may crystallise or unmix when it is really melted.", "check_against_measurements": "None of these values has been checked against measurements.", "atoms_in_the_cell": {"Al": 2, "O": 53, "Si": 23, "Ti": 2}, "shows_crystalline_order": false, "formation_energy_ev_per_atom": -2.933, "r2scan_gap_ev": 3.619, "hse06_gap_ev": 4.937, "relaxation": {"converged": true, "steps": 5, "energy_change_ev": -0.066, "largest_force_left_ev_per_angstrom": 0.045}, "structure_from_the_learned_potential": {"cubic_cell_side_angstrom": 10.71, "positions_angstrom": {"Al": [[0.323, 8.154, 6.128], [0.596, 10.567, 3.644]], "O": [[7.504, 0.767, 1.681], [7.317, 3.985, 8.448], [5.609, 8.859, 4.287], [7.995, 4.946, 4.529], [5.865, 4.878, 6.591], [7.594, 7.391, 3.439], [4.982, 0.143, 5.895], [7.026, 0.35, 4.127], [9.616, 0.084, 3.196], [6.94, 6.118, 0.206], [10.005, 3.393, 5.14], [0.366, 8.466, 9.909], [1.722, 3.762, 5.232], [7.559, 2.891, 6.01], [0.651, 9.331, 7.337], [5.238, 9.966, 8.367], [4.541, 0.376, 1.334], [3.024, 5.664, 8.378], [0.924, 2.696, 9.506], [1.948, 10.525, 2.507], [8.95, 9.306, 8.441], [5.418, 6.231, 4.17], [5.457, 7.552, 1.872], [3.514, 5.535, 5.676], [0.895, 1.202, 4.72], [3.228, 4.453, 3.134], [5.36, 7.954, 9.891], [9.309, 7.789, 6.357], [9.636, 6.444, 10.696], [1.761, 6.333, 3.846], [3.401, 1.863, 3.127], [0.408, 2.134, 7.085], [3.095, 3.811, 10.143], [8.546, 4.008, 10.69], [1.585, 6.124, 10.53], [6.704, 2.1, 10.188], [5.398, 3.03, 1.958], [4.214, 5.947, 0.149], [2.421, 1.574, 0.593], [0.57, 7.611, 1.758], [7.416, 9.699, 6.197], [10.006, 6.589, 3.904], [0.121, 0.3, 9.164], [9.088, 2.153, 8.89], [5.051, 3.592, 4.537], [1.643, 7.035, 6.501], [8.604, 5.365, 2.1], [6.864, 7.827, 7.757], [0.649, 8.738, 4.315], [5.551, 2.31, 7.523], [8.307, 2.457, 3.473], [4.255, 7.659, 7.352], [3.223, 1.478, 8.699]], "Si": [[5.512, 6.885, 0.376], [0.595, 7.355, 3.358], [10.641, 1.809, 8.603], [5.982, 7.556, 3.414], [2.957, 5.405, 9.999], [10.565, 9.486, 8.714], [8.175, 8.621, 7.161], [2.391, 4.983, 4.422], [7.921, 3.015, 9.592], [8.539, 6.088, 3.521], [8.454, 3.395, 4.772], [3.037, 0.822, 1.895], [8.215, 0.851, 3.149], [5.108, 5.07, 5.209], [0.611, 2.544, 5.524], [4.294, 3.199, 3.133], [3.052, 6.591, 7.075], [5.423, 8.34, 8.326], [6.237, 10.113, 5.147], [6.57, 3.499, 7.125], [2.463, 2.341, 9.881], [0.375, 7.164, 0.177], [8.412, 5.511, 0.521]], "Ti": [[4.609, 0.787, 7.609], [5.992, 1.508, 1.056]]}}, "structure_relaxed_by_dft": {"cubic_cell_side_angstrom": 10.71, "positions_angstrom": {"Al": [[0.325, 8.16, 6.133], [0.603, 10.585, 3.622]], "O": [[7.503, 0.771, 1.687], [7.317, 3.986, 8.433], [5.603, 8.856, 4.282], [8.001, 4.934, 4.514], [5.861, 4.867, 6.586], [7.589, 7.383, 3.449], [4.969, 0.149, 5.884], [7.009, 0.352, 4.127], [9.609, 0.068, 3.211], [6.943, 6.145, 0.203], [10.001, 3.387, 5.145], [0.372, 8.47, 9.902], [1.71, 3.75, 5.239], [7.566, 2.88, 6.005], [0.653, 9.337, 7.337], [5.251, 9.966, 8.354], [4.559, 0.411, 1.349], [3.032, 5.688, 8.393], [0.93, 2.712, 9.493], [1.943, 10.522, 2.477], [8.952, 9.305, 8.436], [5.427, 6.227, 4.179], [5.449, 7.546, 1.879], [3.516, 5.527, 5.678], [0.898, 1.201, 4.716], [3.236, 4.456, 3.159], [5.344, 7.971, 9.899], [9.312, 7.807, 6.347], [9.638, 6.456, 10.674], [1.744, 6.321, 3.847], [3.371, 1.867, 3.132], [0.39, 2.089, 7.086], [3.101, 3.813, 10.155], [8.547, 4.027, 10.67], [1.591, 6.137, 10.525], [6.697, 2.124, 10.182], [5.401, 3.019, 1.98], [4.218, 5.942, 0.166], [2.43, 1.587, 0.591], [0.563, 7.599, 1.759], [7.393, 9.681, 6.2], [10.001, 6.58, 3.908], [0.125, 0.304, 9.181], [9.091, 2.164, 8.893], [5.059, 3.568, 4.545], [1.657, 7.04, 6.505], [8.611, 5.375, 2.084], [6.88, 7.811, 7.778], [0.647, 8.729, 4.309], [5.557, 2.293, 7.507], [8.307, 2.446, 3.473], [4.265, 7.673, 7.35], [3.234, 1.47, 8.714]], "Si": [[5.51, 6.89, 0.377], [0.585, 7.351, 3.354], [10.641, 1.805, 8.617], [5.984, 7.555, 3.413], [2.958, 5.408, 10.004], [10.561, 9.495, 8.715], [8.178, 8.619, 7.165], [2.374, 4.972, 4.436], [7.918, 3.023, 9.585], [8.534, 6.082, 3.51], [8.456, 3.389, 4.762], [3.043, 0.828, 1.888], [8.21, 0.845, 3.156], [5.107, 5.052, 5.198], [0.594, 2.527, 5.538], [4.283, 3.184, 3.144], [3.065, 6.602, 7.076], [5.445, 8.339, 8.33], [6.23, 10.11, 5.15], [6.572, 3.488, 7.112], [2.461, 2.344, 9.878], [0.375, 7.172, 0.164], [8.417, 5.534, 0.504]], "Ti": [[4.61, 0.777, 7.604], [6.007, 1.528, 1.065]]}}, "run_times": ["a learned potential's quench at 7 K/ps in LAMMPS, 4 melts to a run, 4 runs (400 to 402 atoms): 5,813 to 5,978 s each on 4 vCPUs (AMD EPYC).", "a learned potential's quench of 6 small cells in LAMMPS (80 atoms): 240 s on 4 vCPUs (AMD EPYC).", "r²SCAN relaxation, 6 runs (80 atoms): 26 to 74 s each on 16 vCPUs (AMD EPYC, Intel Xeon).", "r²SCAN single point, 6 runs (80 atoms): 7 to 11 s each on 16 vCPUs (AMD EPYC, Intel Xeon).", "HSE06 single point, 6 runs (80 atoms): 15 to 43 s each on 16 vCPUs (AMD EPYC, Intel Xeon)."]}